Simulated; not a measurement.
{"series": "Adsorption of InMe3 on Ru(0001)", "what_changes": "how the surface is ended", "about": "These values are gathered from the members' own records, and the series may have further members that aren't given here. A pair of members is compared in the methods that have both. The methods disagree on it if two put it in opposite orders, each by more than any stated margin, and it's otherwise too close to tell if one is within that margin. Signs are counted likewise. A percentage is null where the mean size is within the margin. Agreement between methods doesn't show that they're right.", "quantities": [{"quantity": "adsorption energy, in eV", "methods_and_checks": ["Plane-wave PAW DFT, with one adsorbate in a periodic slab's cell. A learned potential proposed the poses, r²SCAN+rVV10 relaxed the best, and the other functionals took its lowest structure, which they relaxed again on metals and left as it was elsewhere, so another form may be lower in them. Each value is for the lowest structure found in which the adsorbate stays whole, counted from the clean slab and the free adsorbate, and is negative for binding. A member that reacted in every start, or in effect in its lowest structure, is missing. Reactions weren't searched for and no barrier was calculated, so a member with no remark on a lower product may be only metastable too. Members can also differ in their cell, as each one's coverage shows, and unlike surfaces in their slab's thickness and in how fully they're ended."], "members": [{"member": "Ru(0001), with a full layer of H in fcc hollows", "note": "1.0 per nm²; no bond to the surface; its class is unchecked against measurements", "r²SCAN+rVV10": -0.73, "rev-vdW-DF2": -0.58, "vdW-DF2": -0.53}, {"member": "Ru(0001), with a quarter layer of O in hcp hollows (2×2)", "note": "1.0 per nm²; In bonded to the surface's Ru at 3.02 Å; the search also met a lower product of a reaction, at -2.93 eV in r²SCAN+rVV10; its class is unchecked against measurements", "r²SCAN+rVV10": -1.43, "rev-vdW-DF2": -1.11, "vdW-DF2": -0.73}], "agreement": {"margin": 0.05, "all methods": {"on_each_member's_sign": {"agree": 2, "disagree": 0}, "on_each_pair's_order": {"agree": 1, "disagree": 0}}, "rev-vdW-DF2 against r²SCAN+rVV10": {"on_each_member's_sign": {"agree": 2, "disagree": 0}, "on_each_pair's_order": {"agree": 1, "disagree": 0}, "mean_difference": 0.235, "mean_absolute_difference_as_percent_of_the_mean_size": 21.8, "mean_absolute_difference_in_changes_between_members_as_percent_of_their_mean_size": 24.3}, "vdW-DF2 against r²SCAN+rVV10": {"on_each_member's_sign": {"agree": 2, "disagree": 0}, "on_each_pair's_order": {"agree": 1, "disagree": 0}, "mean_difference": 0.45, "mean_absolute_difference_as_percent_of_the_mean_size": 41.7, "mean_absolute_difference_in_changes_between_members_as_percent_of_their_mean_size": 71.4}}}]}